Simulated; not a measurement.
{"property": "how strain changes a point defect's energies", "host": "rock-salt MgO", "formula": "MgO", "defect": "N on a site of O paired with Sc on a site of Mg", "symbol": "N_O–Sc_Mg", "method": "Plane-wave PAW DFT, in a supercell of 160 sites with one k-point away from Γ, Gaussian smearing of 0.01 eV and no symmetry, at 0 K and without vibrations, dispersion or spin–orbit coupling. Each charge starts from its own lowest site, structure and spin, which a search of many sites, rebonded shapes and random moves had found in r²SCAN and HSE06, without strain and with an older build. HSE06 relaxed the atoms to 0.005 eV/Å without strain, and to 0.01 at each strain of the series. DD-r²SCAN and r²SCAN each moved the atoms again, without strain. Each method has its own lattice and elastic constants, and its cutoff's middle is 510 eV in HSE06, 570 eV in DD-r²SCAN and 570 eV in r²SCAN. DD-r²SCAN is a dielectric-dependent global hybrid on r²SCAN, whose 33.3% of exact exchange is the inverse of r²SCAN's optical permittivity. G₀W₀ gives only the slope of the host's gap, on r²SCAN's orbitals and lattice and among 6×6×6 k-points. Each relaxed cell was searched for lower electronic states, with an open shell's net spin held. A strained one starts from the unstrained structure and magnetic order, so another form may come lower under strain. Dipoles come from the stress less the perfect supercell's, averaged over the defect's own symmetry. Charged formation energies have Kumagai and Oba's correction, with r²SCAN's static permittivity and its slope in the strain. Their dipoles take the band edge's own slope, in place of the program's estimated offset.", "known_error": "Against measurements, and as a share of their mean size, HSE06 missed the volumes of 12 dopants in Si, Ge, GaAs and diamond by 20% on average, the pressure shifts of 16 levels in Si, Ge, GaAs and InP by 19%, and the traceless dipoles of 6 defects in Si and diamond by 26%, with every clear sign right. Most of those levels' shifts are largely the band's own. No other host was checked, and so no oxide or nitride.", "definitions": "Strain and stress are positive in tension. The conventional cell's a lies along x and its b in the plane of x and y, and tensors are listed as xx, yy, zz, yz, xz and xy. The elastic dipole is minus the formation energy's slope in the strain, with the atoms' chemical potentials fixed. The relaxation volume is that energy's slope in the pressure, where 1 Å³ is 6.24 meV/GPa. It's the crystal's change of volume at a fixed number of sites. An atom's listed neighbours are only its nearest, and may leave out bonds that are over about a tenth longer. A charged defect's values depend on where its electrons go, and have the Fermi level tied to the valence band's top unless they name the conduction band. Where a strain splits either edge, dipoles and slopes take its mean, while the series takes the highest valence state and the lowest conduction one. Under biaxial strain the crystal is a film on the named plane with a free face, and under uniaxial stress a bar along the named direction with free sides, both by linear elasticity. Slopes are for the printed orientation under each equivalent plane or direction. The series takes at each sign the one that lowers the energy most, as if the defect could turn. Each charge is oriented and turned by itself, so the difference of two charges' printed slopes needn't be a level's.", "notes": ["At the charge +2: In the search this pair lay above its separated parts at every Fermi level, so it isn't bound, and would last only while they can't move.", "All the methods share a supercell and k-point that needn't have the host's symmetry. Where an unpaired electron has nearly equal orbitals to choose from, that can pick one or turn the dipole."], "host_crystal": {"space_group": "Fm-3m", "a_b_c_Å": {"HSE06": [4.202, 4.202, 4.202], "DD-r²SCAN": [4.166, 4.166, 4.166], "r²SCAN": [4.204, 4.204, 4.204]}, "volume_per_atom_Å3": {"HSE06": 9.27, "DD-r²SCAN": 9.04, "r²SCAN": 9.29}, "bulk_modulus_GPa": {"HSE06": 167, "DD-r²SCAN": 181, "r²SCAN": 167}, "elastic_constants_in_HSE06_GPa": {"C11": 306, "C12": 97, "C44": 155}, "band_gap_eV": {"HSE06": 6.55, "DD-r²SCAN": 8.94, "r²SCAN": 5.69}, "gap_under_pressure_meV_per_GPa": {"HSE06": 64.5, "DD-r²SCAN": 64.7, "r²SCAN": 61.2, "G₀W₀": 73.0}, "dipole_to_add_per_unit_charge_for_the_conduction_band_in_HSE06_eV": [10.8, 10.8, 10.8, 0.0, 0.0, 0.0]}, "states": [{"charge": 2, "net_spin_μB": 2, "structure_in_HSE06": {"point_group_within_0.04_Å": "4mm", "in_words": "One Sc has 5 O at 2.02 to 2.09 Å and 1 N at 2.25 Å, and lies on a site of Mg, which in the perfect crystal has 6 neighbours at a mean 2.10 Å. One N has 5 Mg at 2.15 to 2.26 Å and 1 Sc at 2.25 Å, and lies on a site of O, which in the perfect crystal has 6 neighbours at a mean 2.10 Å. The largest moments, in μB, are 1.33 on N.", "nearest_atoms_Å": ["Sc -1.12 0.00 0.00", "N 1.12 0.00 0.00", "O -3.15 0.00 0.00", "O -1.02 2.08 0.00", "O -1.02 0.00 -2.08", "O -1.01 0.00 2.08", "O -1.02 -2.08 0.00", "Mg 3.27 0.00 0.01", "Mg 1.11 2.26 0.00", "Mg 1.11 0.00 2.26", "Mg 1.11 0.00 -2.25", "Mg 1.11 -2.26 0.00"]}, "Bader_charges_and_volumes_in_HSE06": "Sc +2.08 e and 7.8 Å³; N -1.11 e and 14.1 Å³; the perfect host's Mg +1.74 e and 4.5 Å³; the perfect host's O -1.74 e and 14.1 Å³", "elastic_dipole_eV": {"HSE06": [10.8, 11.3, 11.3, 0.0, 0.0, 0.0], "DD-r²SCAN": [12.1, 12.6, 12.6, 0.0, 0.0, 0.0], "r²SCAN": [10.9, 10.9, 10.9, 0.0, 0.0, 0.0]}, "relaxation_volume_Å3": {"HSE06": 10.7, "DD-r²SCAN": 11.0, "r²SCAN": 10.5}, "relaxation_volume_with_the_Fermi_level_at_the_conduction_band_Å3": {"HSE06": 31.3, "DD-r²SCAN": 31.8, "r²SCAN": 30.1}, "slopes_of_the_formation_energy": {"meV_per_%_of_biaxial_strain": {"(0 0 1), (0 1 0)": {"HSE06": -149, "DD-r²SCAN": -171, "r²SCAN": -151}, "(1 0 0)": {"HSE06": -156, "DD-r²SCAN": -180, "r²SCAN": -151}}, "meV_per_%_of_strain_under_uniaxial_stress": {"[1 1 0], [1 -1 0], [1 0 -1], [1 0 1]": {"HSE06": -71, "DD-r²SCAN": -80, "r²SCAN": -72}, "[0 1 1], [0 1 -1]": {"HSE06": -75, "DD-r²SCAN": -84, "r²SCAN": -72}}}}, {"charge": 1, "net_spin_μB": 1, "structure_in_HSE06": {"point_group_within_0.04_Å": "mm2", "in_words": "One Sc has 5 O at 2.09 to 2.10 Å, 1 N at 2.14 Å and 8 Mg at 3.01 to 3.03 Å, and lies on a site of Mg, which in the perfect crystal has 6 neighbours at a mean 2.10 Å. One N has 5 Mg at 2.13 to 2.17 Å and 1 Sc at 2.14 Å, and lies on a site of O, which in the perfect crystal has 6 neighbours at a mean 2.10 Å. The largest moments, in μB, are 0.68 on N.", "nearest_atoms_Å": ["Sc -1.07 0.00 0.00", "N 1.07 0.00 0.00", "O -3.16 0.00 0.00", "O -1.06 0.01 -2.10", "O -1.05 0.00 2.10", "O -1.05 -2.10 0.01", "O -1.05 2.10 0.00", "Mg 3.20 0.00 0.00", "Mg 1.10 2.17 -0.04", "Mg 1.09 0.04 -2.17", "Mg 1.09 -2.17 0.04", "Mg 1.10 -0.04 2.17", "Mg -3.19 2.14 0.00", "Mg -3.19 0.00 2.14", "Mg -1.04 2.13 2.13", "Mg -3.19 -2.14 0.00", "Mg -1.04 -2.13 -2.13", "Mg -3.19 0.00 -2.14", "Mg -1.05 2.14 -2.14", "Mg -1.05 -2.14 2.14"]}, "Bader_charges_and_volumes_in_HSE06": "Sc +2.07 e and 7.8 Å³; N -1.67 e and 14.8 Å³", "elastic_dipole_eV": {"HSE06": [8.3, 7.4, 7.4, -3.2, 0.0, 0.0], "DD-r²SCAN": [9.3, 8.4, 8.4, -3.3, 0.0, 0.0], "r²SCAN": [8.5, 7.6, 7.6, -3.3, 0.0, 0.0]}, "relaxation_volume_Å3": {"HSE06": 7.4, "DD-r²SCAN": 7.7, "r²SCAN": 7.6}, "relaxation_volume_with_the_Fermi_level_at_the_conduction_band_Å3": {"HSE06": 17.7, "DD-r²SCAN": 18.1, "r²SCAN": 17.4}, "slopes_of_the_formation_energy": {"meV_per_%_of_biaxial_strain": {"(0 0 1), (0 1 0)": {"HSE06": -110, "DD-r²SCAN": -127, "r²SCAN": -114}, "(1 0 0)": {"HSE06": -96, "DD-r²SCAN": -112, "r²SCAN": -100}}, "meV_per_%_of_strain_under_uniaxial_stress": {"[1 1 0], [1 -1 0], [1 0 -1], [1 0 1]": {"HSE06": -52, "DD-r²SCAN": -60, "r²SCAN": -54}, "[0 1 1]": {"HSE06": -12, "DD-r²SCAN": -17, "r²SCAN": -13}, "[0 1 -1]": {"HSE06": -79, "DD-r²SCAN": -88, "r²SCAN": -82}}}}, {"charge": 0, "net_spin_μB": 0, "structure_in_HSE06": {"point_group_within_0.1_Å": "4mm", "in_words": "One Sc has 1 N at 2.00 Å and 5 O at 2.12 to 2.21 Å, and lies on a site of Mg, which in the perfect crystal has 6 neighbours at a mean 2.10 Å. One N has 1 Sc at 2.00 Å and 5 Mg at 2.10 Å, and lies on a site of O, which in the perfect crystal has 6 neighbours at a mean 2.10 Å.", "nearest_atoms_Å": ["Sc -1.00 0.00 0.00", "N 1.00 0.00 0.00", "Mg 3.10 0.00 0.00", "Mg 1.05 2.10 0.00", "Mg 1.05 0.00 2.10", "Mg 1.05 0.00 -2.10", "Mg 1.05 -2.10 0.00", "O -1.11 2.12 0.00", "O -1.11 0.00 -2.12", "O -1.11 0.00 2.12", "O -1.11 -2.12 0.00", "O -3.21 0.00 0.00"]}, "Bader_charges_and_volumes_in_HSE06": "Sc +2.02 e and 7.9 Å³; N -2.24 e and 15.4 Å³", "elastic_dipole_eV": {"HSE06": [7.4, 6.9, 6.9, 0.0, 0.0, 0.0], "DD-r²SCAN": [8.4, 7.9, 7.9, 0.0, 0.0, 0.0], "r²SCAN": [7.5, 7.0, 7.0, 0.0, 0.0, 0.0]}, "relaxation_volume_Å3": {"HSE06": 6.8, "DD-r²SCAN": 7.1, "r²SCAN": 6.9}, "slopes_of_the_formation_energy": {"meV_per_%_of_biaxial_strain": {"(0 0 1), (0 1 0)": {"HSE06": -99, "DD-r²SCAN": -115, "r²SCAN": -102}, "(1 0 0)": {"HSE06": -90, "DD-r²SCAN": -107, "r²SCAN": -94}}, "meV_per_%_of_strain_under_uniaxial_stress": {"[1 1 0], [1 -1 0], [1 0 -1], [1 0 1]": {"HSE06": -47, "DD-r²SCAN": -54, "r²SCAN": -48}, "[0 1 1], [0 1 -1]": {"HSE06": -43, "DD-r²SCAN": -50, "r²SCAN": -44}}}}], "levels": [{"transition": "(+2/+1)", "notes": ["In r²SCAN it lies outside the gap."], "above_the_valence_band_eV": {"HSE06": 0.42, "DD-r²SCAN": 1.39, "r²SCAN": -0.2}, "growth_of_its_distance_from_the_valence_band_meV_per_GPa": {"HSE06": -20, "DD-r²SCAN": -21, "r²SCAN": -18}, "growth_of_its_distance_from_the_conduction_band_meV_per_GPa": {"HSE06": 85, "DD-r²SCAN": 85, "r²SCAN": 79}}, {"transition": "(+1/0)", "above_the_valence_band_eV": {"HSE06": 1.51, "DD-r²SCAN": 2.72, "r²SCAN": 0.81}, "growth_of_its_distance_from_the_valence_band_meV_per_GPa": {"HSE06": -4, "DD-r²SCAN": -4, "r²SCAN": -4}, "growth_of_its_distance_from_the_conduction_band_meV_per_GPa": {"HSE06": 68, "DD-r²SCAN": 68, "r²SCAN": 66}}], "agreement_of_the_methods": "Each of the defect's volumes and slopes has 3 methods. Of the 22 that aren't close to zero, they agree on every sign, and their range is a median 13% of the largest size. They agree on the order of the charges' volumes.", "series_in_HSE06": {"hydrostatic_pressure": {"volume_change_%": [-1.5, 0.0, 1.5], "pressure_GPa": [2.59, 0.0, -2.42], "band_gap_eV": [6.718, 6.554, 6.395], "charge_+2": {"change_in_formation_energy_meV": [166, 0, -161], "the_same_at_the_conduction_band_meV": [494, 0, -480], "mean_distance_from_Sc_to_its_5_nearest_O_Å": [2.067, 2.074, 2.081], "mean_distance_from_N_to_its_5_nearest_Mg_Å": [2.221, 2.235, 2.249]}, "charge_+1": {"change_in_formation_energy_meV": [118, 0, -112], "the_same_at_the_conduction_band_meV": [281, 0, -272], "mean_distance_from_Sc_to_its_5_nearest_O_Å": [2.09, 2.098, 2.106], "mean_distance_from_N_to_its_5_nearest_Mg_Å": [2.151, 2.163, 2.174]}, "charge_0": {"change_in_formation_energy_meV": [108, 0, -103], "mean_distance_from_Sc_to_its_1_nearest_N_Å": [1.992, 1.999, 2.006], "mean_distance_from_N_to_its_1_nearest_Sc_Å": [1.992, 1.999, 2.006]}, "(+2/+1)_above_the_valence_band_eV": [0.367, 0.416, 0.464], "(+1/0)_above_the_valence_band_eV": [1.499, 1.508, 1.517]}, "biaxial_strain_on_(0 0 1)_unless_another_is_named": {"strain_%": [-2.0, -1.0, 0.0, 1.0, 2.0], "stress_GPa": [-7.76, -3.63, 0.0, 3.2, 6.02], "volume_change_per_unit_strain": 1.36, "band_gap_eV": [6.792, 6.671, 6.554, 6.392, 6.232], "rise_of_the_valence_top_beyond_its_mean_slope_meV": [51, 29, 0, 15, 28], "charge_+2": {"plane": ["(0 0 1)", "(0 0 1)", null, "(1 0 0)", "(1 0 0)"], "change_in_formation_energy_meV": [420, 209, 0, -120, -236], "the_same_at_the_conduction_band_meV": [895, 442, 0, -445, -881], "mean_distance_from_Sc_to_its_5_nearest_O_Å": [2.063, 2.069, 2.074, 2.083, 2.092], "mean_distance_from_N_to_its_5_nearest_Mg_Å": [2.216, 2.225, 2.235, 2.254, 2.273]}, "charge_+1": {"plane": ["(1 0 0)", "(1 0 0)", null, "(0 0 1)", "(0 0 1)"], "change_in_formation_energy_meV": [268, 130, 0, -89, -172], "the_same_at_the_conduction_band_meV": [505, 247, 0, -252, -494], "mean_distance_from_Sc_to_its_5_nearest_O_Å": [2.078, 2.088, 2.098, 2.104, 2.109], "mean_distance_from_N_to_its_5_nearest_Mg_Å": [2.132, 2.147, 2.163, 2.171, 2.181]}, "charge_0": {"plane": ["(1 0 0)", "(1 0 0)", null, "(0 0 1)", "(0 0 1)"], "change_in_formation_energy_meV": [205, 96, 0, -94, -177], "mean_distance_from_Sc_to_its_1_nearest_N_Å": [2.006, 2.003, 1.999, 2.01, 2.021], "mean_distance_from_N_to_its_1_nearest_Sc_Å": [2.006, 2.003, 1.999, 2.01, 2.021]}, "(+2/+1)_above_the_valence_band_eV": [0.263, 0.337, 0.416, 0.447, 0.48], "(+1/0)_above_the_valence_band_eV": [1.446, 1.474, 1.508, 1.504, 1.502]}, "uniaxial_stress_along_[1 1 0]_unless_another_is_named": {"strain_%": [-1.0, 0.0, 1.0], "stress_GPa": [-3.36, 0.0, 3.15], "volume_change_per_unit_strain": 0.65, "band_gap_eV": [6.59, 6.554, 6.438], "rise_of_the_valence_top_beyond_its_mean_slope_meV": [33, 0, 45], "charge_+2": {"direction": ["[1 1 0]", null, "[0 1 1]"], "change_in_formation_energy_meV": [122, 0, 17], "the_same_at_the_conduction_band_meV": [193, 0, -216], "mean_distance_from_Sc_to_its_5_nearest_O_Å": [2.07, 2.074, 2.079], "mean_distance_from_N_to_its_5_nearest_Mg_Å": [2.229, 2.235, 2.244]}, "charge_+1": {"direction": ["[0 1 1]", null, "[0 1 -1]"], "change_in_formation_energy_meV": [45, 0, -32], "the_same_at_the_conduction_band_meV": [80, 0, -148], "mean_distance_from_Sc_to_its_5_nearest_O_Å": [2.094, 2.098, 2.103], "mean_distance_from_N_to_its_5_nearest_Mg_Å": [2.155, 2.163, 2.17]}, "charge_0": {"direction": ["[0 1 1]", null, "[1 1 0]"], "change_in_formation_energy_meV": [45, 0, -46], "mean_distance_from_Sc_to_its_1_nearest_N_Å": [2.001, 1.999, 2.005], "mean_distance_from_N_to_its_1_nearest_Sc_Å": [2.001, 1.999, 2.005]}, "(+2/+1)_above_the_valence_band_eV": [0.338, 0.416, 0.367], "(+1/0)_above_the_valence_band_eV": [1.508, 1.508, 1.494]}}, "run_times": ["HSE06 relaxation and search for lower states of the perfect supercell, in the DFT code (160 atoms): 27 s on one H100.", "HSE06 relaxation and search for lower states, in the DFT code, 3 runs (160 atoms): 26 to 37 s each on one H100.", "HSE06 relaxations and searches for lower states under strain of the perfect supercell, in the DFT code, 2 runs (160 atoms): 40 to 42 s each on one H100.", "HSE06 relaxations and searches for lower states under strain of the perfect supercell, in the DFT code, 4 runs (160 atoms): 38 to 85 s each on one H200.", "HSE06 relaxations and searches for lower states under strain, in the DFT code, 3 runs (160 atoms): 156 to 251 s each on one H100.", "DD-r²SCAN relaxation and search for lower states of the perfect supercell, in the DFT code (160 atoms): 33 s on one H200.", "DD-r²SCAN relaxation and search for lower states, in the DFT code, 3 runs (160 atoms): 38 to 58 s each on one H100.", "r²SCAN relaxation and search for lower states of the perfect supercell, in the DFT code (160 atoms): 104 s on 8 vCPUs (AMD EPYC).", "r²SCAN relaxation and search for lower states, in the DFT code, 3 runs (160 atoms): 255 to 362 s each on 8 vCPUs (AMD EPYC 9755)."]}